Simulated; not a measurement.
{"series": "The 180° wall on (21-30), an IDB* with a kink every 2½ cells, whose step moves those kinks, in AlN alloyed with Y, in arrangement 3", "what_changes": "the share of its Al that is replaced", "about": "These values are gathered from the members' own records, and the series may have further members that aren't given here. A pair of members is compared in the methods that have both. The methods disagree on it if two put it in opposite orders, each by more than any stated margin, and it's otherwise too close to tell if one is within that margin. Signs are counted likewise. A percentage is null where the mean size is within the margin. Agreement between methods doesn't show that they're right.", "quantities": [{"quantity": "the wall's energy, in mJ/m²", "methods_and_checks": ["Plane-wave PAW DFT at 0 K in the DFT code. The structures are r²SCAN+rVV10's, and the other methods are single points on those, scaled to their own lattices. No directly measured wall energy was found to check these against."], "members": [{"member": "8.3%", "r²SCAN+rVV10": 220.0, "r²SCAN": 209.0, "PBEsol": 215.0, "LDA": 226.0, "HSE06": 209.0}, {"member": "16.7%", "r²SCAN+rVV10": 229.0, "r²SCAN": 220.0, "PBEsol": 217.0, "LDA": 228.0, "HSE06": 215.0}, {"member": "25.0%", "r²SCAN+rVV10": 158.0, "r²SCAN": 149.0, "PBEsol": 152.0, "LDA": 160.0, "HSE06": 146.0}, {"member": "33.3%", "r²SCAN+rVV10": 113.0, "r²SCAN": 108.0, "PBEsol": 107.0, "LDA": 113.0, "HSE06": 103.0}, {"member": "41.7%", "note": "As those two cells relaxed, 2 of their 108 rows moved by over a third of a reversal, so the walls aren't all flat.", "r²SCAN+rVV10": 72.0, "r²SCAN": 70.0, "PBEsol": 71.0, "LDA": 73.0, "HSE06": 66.0}], "agreement": {"margin": 10.0, "all methods": {"on_each_member's_sign": {"agree": 5, "disagree": 0}, "on_each_pair's_order": {"agree": 9, "disagree": 0, "too_close_to_tell": 1}}, "r²SCAN against r²SCAN+rVV10": {"on_each_member's_sign": {"agree": 5, "disagree": 0}, "on_each_pair's_order": {"agree": 9, "disagree": 0, "too_close_to_tell": 1}, "mean_difference": -7.2, "mean_absolute_difference_as_percent_of_the_mean_size": 4.5, "mean_absolute_difference_in_changes_between_members_as_percent_of_their_mean_size": 5.2}, "PBEsol against r²SCAN+rVV10": {"on_each_member's_sign": {"agree": 5, "disagree": 0}, "on_each_pair's_order": {"agree": 9, "disagree": 0, "too_close_to_tell": 1}, "mean_difference": -6.0, "mean_absolute_difference_as_percent_of_the_mean_size": 3.8, "mean_absolute_difference_in_changes_between_members_as_percent_of_their_mean_size": 5.5}, "LDA against r²SCAN+rVV10": {"on_each_member's_sign": {"agree": 5, "disagree": 0}, "on_each_pair's_order": {"agree": 9, "disagree": 0, "too_close_to_tell": 1}, "mean_difference": 1.6, "mean_absolute_difference_as_percent_of_the_mean_size": 1.3, "mean_absolute_difference_in_changes_between_members_as_percent_of_their_mean_size": 3.8}, "HSE06 against r²SCAN+rVV10": {"on_each_member's_sign": {"agree": 5, "disagree": 0}, "on_each_pair's_order": {"agree": 9, "disagree": 0, "too_close_to_tell": 1}, "mean_difference": -10.6, "mean_absolute_difference_as_percent_of_the_mean_size": 6.7, "mean_absolute_difference_in_changes_between_members_as_percent_of_their_mean_size": 4.3}}}]}